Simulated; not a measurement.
{"formula": "Gd2GeAt2", "space_group": "P-3m1", "property": "magnetic ordering temperature, exchange couplings and magnons", "method": {"name": "r²SCAN+rVV10 fit to collinear orders' energies, with a classical Monte Carlo", "program": "The DFT code and UppASD 6.0.2", "known_error": "Our tests had too few crystals with such spins to give its error."}, "notes": ["These values belong to the calculated collinear order, which may well not be the real one, and another order would have others.", "The couplings are from the energies of collinear orders, with the relaxed crystal held. 14 runs were made, in cells of up to 20 atoms. The k-meshes have 36 to 144 points.", "The model leaves out anisotropy, which can hold a collinear order against a small gain.", "The Curie–Weiss temperature is much rougher than an ordering temperature, and can have the wrong sign where couplings compete.", "A coupling's neighbours are the number of such pairs that an atom of its first site has, on average.", "With the same couplings, quantum spins S would have mean-field and Curie–Weiss temperatures (S + 1)/S times as large as these classical ones.", "The model leaves out the spins' dipolar energy, which matters where they order at a few kelvin.", "The values leave out spin–orbit coupling.", "The remaining notes are on the crystal's structure and ground state.", "Nearly all the compounds of At from which the hull is built are copies of like elements' compounds, so a missing competing phase is likelier than usual.", "Spin–orbit coupling, left out unless a result names it, is strong in At. In our r²SCAN tests it raised four astatides' formation energies by 0.2 eV per At atom, lowered KAtF₄'s by as much, and narrowed the astatides' gaps by up to 0.9 eV.", "With spin–orbit coupling a gap in r²SCAN+rVV10 is usually too narrow, so it needn't be nearer the real one than the gap without.", "r²SCAN+rVV10 can choose the wrong magnetic order, or give one to a crystal that really has none."], "caution": "Some of these results are doubtful; see the notes after them.", "values": {"neel_temperature_K": null, "mean_field_temperature_K": null, "curie_weiss_temperature_K": -72, "model_keeps_the_order": false, "magnon_bandwidth_meV": null, "mean_spins_with_what_they_induce_μB": {"Gd": 7.0}, "chief_couplings": [{"pair": "Gd–Gd", "distance_Å": 3.99, "neighbours": 3, "spins": "opposed", "J_meV": -1.1}, {"pair": "Gd–Gd", "distance_Å": 4.29, "neighbours": 6, "spins": "parallel", "J_meV": -0.89}, {"pair": "Gd–Gd", "distance_Å": 5.86, "neighbours": 3, "spins": "opposed", "J_meV": -3.33}]}, "structure": {"cell": {"a": 4.287, "c": 10.907}, "sites": [["Gd", "2d", "1/3", "2/3", 0.1436], ["Ge", "1a", 0, 0, 0], ["At", "2d", "1/3", "2/3", 0.6614]], "relaxed_in": "r²SCAN+rVV10", "starting_structure": "a guess, made by putting other elements into another crystal's structure, with its cell estimated from like compounds, by learned potentials and a fit to DFT's volumes"}, "ground_state": {"method": "r²SCAN+rVV10", "program": "dft", "energy_above_hull_meV_per_atom": 0, "magnetic_order": "antiferromagnetic"}, "notes_on_the_results": {"notes": ["They are fitted to E = −Σ J e·e over pairs of unit vectors, so a positive J favours parallel spins. There are 6 couplings, out to 8.2 Å, which take in those of longer bonds. Of the couplings, 3 are too small to tell from none, and taken as none. The fit misses the energies by 0.11 meV per spin, where those energies span 15 meV per spin. One of the orders lies 1.5 meV per spin below the calculated order.", "All of one atom's couplings add up to: Gd +7.93 meV. In such a sum each counts as positive where it favours this order. In the model, parallel spins lie 13 meV per spin above this order, with the structure held.", "Cooled in UppASD, the model ends in a spiral or canted state, 1.4 meV per spin below this order. That gain is 25.6% of the cooled state's energy. In that state the Gd–Gd pairs at 3.99 Å that are opposed in this order have a mean cosine of +0.33, and the Gd–Gd pairs at 4.29 Å that are parallel in this order have a mean cosine of −0.33.", "In a classical Monte Carlo (UppASD) the cooled state orders at 19 K, against 41 K in mean field. Since that state isn't the collinear order that was calculated, neither of its temperatures is given as a value. In one direction its order has next to no stiffness, since its layers or chains are hardly coupled or since couplings cancel, and a lone layer or chain of such spins never quite orders. So the Monte Carlo's figure is only an estimate: the temperature at which the order spreads across the finite sample that was simulated, or across one of its layers. Whether and where the real crystal orders would depend on its anisotropy and on quantum fluctuations, which are left out.", "The remaining notes are on the crystal's structure and ground state.", "In r²SCAN+rVV10, a gap as narrow as this crystal's is often half the real one, or less."]}, "run_times": {"this_property": ["r²SCAN+rVV10 single point, 5 runs (spin-polarised): from 52 s (5 atoms, 144 k-points) to 3.5 min (10 atoms, 98 k-points) on 4 vCPUs (Intel Xeon), summing to 11 min.", "r²SCAN+rVV10 single point, 9 runs (spin-polarised): from 20 s (10 atoms, 60 k-points) to 4.0 min (20 atoms, 36 k-points) on 16 vCPUs, summing to 13 min.", "UppASD, classical Heisenberg Monte Carlo temperature scan with the model's ground state (2 spins and 12 couplings per cell, supercells of some thousands of spins): 83 s on 16 vCPUs (AMD EPYC).", "Together these used 4.5 vCPU-hours."]}}